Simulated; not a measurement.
{"subject": "Segregation of W to the Σ7 (321)[-111] symmetric tilt boundary of Mo (bcc)", "series": ["Guests at the Σ7 (321)[-111] symmetric tilt boundary of Mo (bcc), in which the guest changes", "W at the grain boundaries of Mo (bcc), in which the boundary changes", "W at the Σ7 (321)[-111] symmetric tilt boundary of bcc metals, in which the host changes"], "method": "Plane-wave PAW r²SCAN, at a cutoff of 450 eV, with no spin–orbit coupling, zero-point energy or entropy. The periodic cell has 150 sites and one guest for every 0.93 nm² of the boundary, 9.3 Å from its images. Its size is fixed, and its second boundary, whose atoms are held, is 12.9 Å away. The learned potential PET-MAD proposed forms at the boundary from 24 starts. r²SCAN relaxed 8 of those forms, mostly the likeliest to be lowest. The perfect crystal, in a cell of 128 sites, was searched likewise. The starts had the guest both on sites and in holes, and an atom that it replaces goes to the perfect crystal. A guest beside a vacancy wasn't tried, and a large one may lie lower there. Relaxations ran to 0.015 eV/Å, looser than the program's default, on 4 k-points with a Gaussian smearing of 0.25 eV. Each energy is a single point on 26 k-points, at a smearing of 0.15 eV, with a search for lower electronic states, extrapolated to no smearing. In those the program solves a few k-points and interpolates to the rest, which isn't its default, and the search's trials take a coarser mesh. The other cells' meshes are about as dense. The other methods are such single points on r²SCAN's lowest structures, scaled to their own volume of Mo: PBEsol (330 eV, lengths × 0.9932) and RPBE (330 eV, lengths × 1.008). Neighbours are an element's atoms up to 1.25 times as far as its nearest. A segregation energy is a form's energy less that of the guest's lowest form in the perfect crystal, so a negative one means that the boundary binds it. Whether the guest would dissolve or precipitate isn't tested.", "known_errors": "In our tests on 14 cases in metals, twice the area moved the lowest segregation energy by 0.04 eV on average (6% of the mean size, and at most 0.20 eV), and the change in the work of separation by 0.05 eV on average (5% of the mean size, and at most 0.39 eV). Harder searches on other potentials found a form over 0.05 eV lower, in the bulk or at the boundary, in none of 40 random cases, and on the faces in 1 of 40.", "lab_check": "This sort missed its lab check, of segregation energies in metals. Differences between guests' enthalpies in one metal were off by 0.43 eV, or 139% of their measured size. The median of three of our higher-energy boundaries stood for a polycrystal. Ours is the lowest site's energy at 0 K, while a measurement is made hot, and averages over many sites.", "clean_boundary": {"method": "r²SCAN", "crystal": "bcc", "sigma": 7, "disorientation_deg": 38.21, "energy_J_m2": 1.988, "excess_volume_A": 0.24, "work_of_separation_J_m2": 4.53, "roomiest_hole_radius_A": 2.08, "roomiest_hole_radius_in_the_bulk_A": 1.76, "repeat_in_coincidence_cells": 1, "found_by": "A search of 2,444 trials on interatomic potentials, ranked by the learned PET-MAD, varied the grains' slide, the boundary's number of atoms and its repeat, at the crystal's composition. r²SCAN relaxed the lowest candidates, and this is the lowest of those that ended soundly, or the simplest that ties with it."}, "in_the_perfect_crystal": [{"form": "in place of Mo", "r²SCAN": {"site_without_the_guest": {"neighbours": "14 Mo at a mean 2.91 Å", "Voronoi_volume_A3": 15.6}, "guest_to_neighbours_A": {"Mo": [2.73, 2.73, 2.73, 2.73, 2.73, 2.73, 2.73, 2.73, 3.15, 3.15, 3.15, 3.15, 3.15, 3.15]}, "guest_Voronoi_volume_A3": 15.7, "largest_move_of_the_host_A": 0.0, "guest_Bader_charge_e": -0.18}}], "at_the_boundary": [{"form": "in place of Mo, 3.3 Å from the plane", "such_places_per_nm2": 5.38, "r²SCAN": {"site_without_the_guest": {"neighbours": "14 Mo at a mean 2.90 Å", "Voronoi_volume_A3": 15.6}, "guest_to_neighbours_A": {"Mo": [2.69, 2.71, 2.72, 2.73, 2.73, 2.73, 2.75, 2.77, 3.09, 3.13, 3.14, 3.14, 3.15, 3.19]}, "guest_Voronoi_volume_A3": 15.6, "largest_move_of_the_host_A": 0.03, "guest_Bader_charge_e": -0.14, "segregation_energy_eV": 0.03}}, {"form": "in place of Mo, 3.6 Å from the plane", "such_places_per_nm2": 5.38, "r²SCAN": {"site_without_the_guest": {"neighbours": "14 Mo at a mean 2.92 Å", "Voronoi_volume_A3": 15.8}, "guest_to_neighbours_A": {"Mo": [2.66, 2.67, 2.73, 2.73, 2.76, 2.76, 2.76, 2.87, 3.09, 3.09, 3.16, 3.16, 3.18, 3.25]}, "guest_Voronoi_volume_A3": 15.8, "largest_move_of_the_host_A": 0.02, "guest_Bader_charge_e": -0.17, "segregation_energy_eV": 0.03}}, {"form": "in place of Mo, 2.9 Å from the plane", "such_places_per_nm2": 5.38, "r²SCAN": {"site_without_the_guest": {"neighbours": "13 Mo at a mean 2.88 Å", "Voronoi_volume_A3": 15.5}, "guest_to_neighbours_A": {"Mo": [2.59, 2.66, 2.68, 2.73, 2.73, 2.74, 2.79, 2.9, 3.05, 3.09, 3.11, 3.14, 3.2]}, "guest_Voronoi_volume_A3": 15.6, "largest_move_of_the_host_A": 0.02, "guest_Bader_charge_e": -0.15, "segregation_energy_eV": 0.05}}, {"form": "in place of Mo, 2.0 Å from the plane", "such_places_per_nm2": 5.38, "r²SCAN": {"site_without_the_guest": {"neighbours": "13 Mo at a mean 2.88 Å", "Voronoi_volume_A3": 15.7}, "guest_to_neighbours_A": {"Mo": [2.66, 2.66, 2.7, 2.72, 2.73, 2.73, 2.79, 2.81, 3.04, 3.09, 3.14, 3.17, 3.2]}, "guest_Voronoi_volume_A3": 15.7, "largest_move_of_the_host_A": 0.02, "guest_Bader_charge_e": -0.15, "segregation_energy_eV": 0.06}}, {"form": "in place of Mo, 0.8 Å from the plane", "such_places_per_nm2": 5.38, "r²SCAN": {"site_without_the_guest": {"neighbours": "13 Mo at a mean 2.92 Å", "Voronoi_volume_A3": 16.4}, "guest_to_neighbours_A": {"Mo": [2.68, 2.73, 2.73, 2.76, 2.77, 2.77, 2.79, 2.82, 3.13, 3.14, 3.14, 3.2, 3.25]}, "guest_Voronoi_volume_A3": 16.4, "largest_move_of_the_host_A": 0.02, "guest_Bader_charge_e": -0.18, "segregation_energy_eV": 0.07}}, {"form": "in place of Mo, 2.3 Å from the plane", "such_places_per_nm2": 5.38, "r²SCAN": {"site_without_the_guest": {"neighbours": "12 Mo at a mean 2.91 Å", "Voronoi_volume_A3": 17.1}, "guest_to_neighbours_A": {"Mo": [2.66, 2.68, 2.72, 2.73, 2.73, 2.8, 2.82, 3.04, 3.13, 3.15, 3.2, 3.25]}, "guest_Voronoi_volume_A3": 17.1, "largest_move_of_the_host_A": 0.02, "guest_Bader_charge_e": -0.13, "segregation_energy_eV": 0.09}}, {"form": "in place of Mo, 0.5 Å from the plane (the tightest site)", "such_places_per_nm2": 5.38, "r²SCAN": {"site_without_the_guest": {"neighbours": "11 Mo at a mean 2.80 Å", "Voronoi_volume_A3": 15.5}, "guest_to_neighbours_A": {"Mo": [2.52, 2.58, 2.65, 2.73, 2.73, 2.73, 2.76, 2.93, 3.05, 3.05, 3.09, 3.14]}, "guest_Voronoi_volume_A3": 15.6, "largest_move_of_the_host_A": 0.03, "guest_Bader_charge_e": -0.25, "segregation_energy_eV": 0.1}}, {"form": "in place of Mo, 0.9 Å from the plane (the roomiest site)", "such_places_per_nm2": 5.38, "r²SCAN": {"site_without_the_guest": {"neighbours": "12 Mo at a mean 2.96 Å", "Voronoi_volume_A3": 18.0}, "guest_to_neighbours_A": {"Mo": [2.72, 2.73, 2.73, 2.74, 2.79, 2.88, 2.91, 3.09, 3.17, 3.21, 3.25, 3.33]}, "guest_Voronoi_volume_A3": 18.0, "largest_move_of_the_host_A": 0.01, "guest_Bader_charge_e": -0.11, "segregation_energy_eV": 0.1}}], "lowest_form": {"segregation_energy_eV": {"r²SCAN": 0.03, "PBEsol": 0.03, "RPBE": 0.02}, "agreement": "In r²SCAN, PBEsol and RPBE the value is within 0.05 eV of zero."}, "cohesion": {"method": "The cell is parted at the weakest cut that was found for the clean boundary (others may be as weak) by 13 Å of vacuum, with a dipole correction, and relaxed. The change in the work of separation is the guest's energy on the faces less that in its lowest form at the boundary (Rice and Wang's measure), so a positive one strengthens it and a negative one embrittles it. This is ideal brittle parting, with no plasticity, and it matters only as far as the guest gathers there. r²SCAN relaxed 3 of the potential's forms on the faces.", "lab_check": "This sort passed its lab check, of the sign of a guest's effect on cohesion in metals. Most of those measurements are loose, and the size of the change is unchecked.", "with_the_guest_in_its_lowest_form_on_or_just_under_either_face": {"form": "in place of Mo, 2.3 Å beneath the outermost plane of a face", "r²SCAN": {"site_without_the_guest": {"neighbours": "10 Mo at a mean 2.77 Å", "Voronoi_volume_A3": 15.1}, "guest_to_neighbours_A": {"Mo": [2.54, 2.7, 2.73, 2.73, 2.73, 2.73, 2.74, 2.75, 3.0, 3.06, 3.14, 3.15, 3.15, 3.15]}, "guest_Voronoi_volume_A3": 15.2, "largest_move_of_the_host_A": 0.05, "guest_Bader_charge_e": -0.01, "change_in_work_function_eV": 0.0, "segregation_energy_eV": 0.01}, "change_in_work_of_separation_eV_per_guest": {"r²SCAN": -0.02, "PBEsol": -0.02, "RPBE": -0.02}, "at_this_coverage": {"r²SCAN": {"J_m2": 0.0, "percent_of_the_clean_work": -0.1}}, "agreement": "In r²SCAN, PBEsol and RPBE the value is within 0.05 eV of zero."}, "with_the_guest_left_where_that_cut_finds_it": "the same form"}, "structure": {"about": "The lowest form at the boundary, relaxed in r²SCAN, in Å, from the guest outwards. The boundary is normal to z.", "cell": [[7.276, 6.806, 0.0], [-6.367, 6.806, 0.0], [0.0, 0.0, 25.746]], "atoms": "W 0.00 0.00 0.00; Mo 0.90 1.93 -1.65; Mo -0.95 -2.02 1.53; Mo -0.91 2.38 0.96; Mo -0.92 -0.50 -2.52; Mo 2.73 0.00 0.00; Mo -2.73 0.00 0.00; Mo 0.94 0.41 2.55; Mo 0.90 -2.47 -0.87; Mo 1.78 -2.02 1.53; Mo -1.83 1.93 -1.64; Mo 1.81 -0.50 -2.51; Mo -1.78 0.42 2.56; Mo 1.82 2.38 0.96; Mo -1.82 -2.47 -0.86; Mo -0.02 -1.83 3.85; Mo 3.63 1.93 -1.65; Mo -0.01 4.34 -0.86; Mo -0.02 1.45 -4.19; Mo -3.64 2.38 0.97; Mo -3.65 -0.50 -2.52; Mo -3.67 -2.02 1.53; Mo 3.63 -2.47 -0.86; Mo -0.01 -2.94 -3.37; Mo 3.68 0.42 2.56; Mo 0.00 -4.43 0.96; Mo 0.05 2.45 4.24; Mo 2.71 -1.83 3.85; Mo -2.75 -1.83 3.85; Mo 0.87 4.79 1.53; Mo 4.51 -2.01 1.53; Mo 2.72 4.34 -0.86; Mo 2.71 1.45 -4.19; Mo 0.89 -0.99 -5.03; Mo -4.51 0.41 2.56; Mo 4.54 -0.50 -2.52; Mo -0.92 3.87 -3.37; Mo -2.75 1.45 -4.19; Mo -4.56 1.93 -1.65; Mo 4.55 2.38 0.96; Mo -0.92 -4.88 -1.65; Mo 2.72 -2.94 -3.37; Mo -2.74 -2.94 -3.37; Mo 0.93 0.13 5.35; Mo 1.81 3.87 -3.37; Mo -1.84 -1.00 -5.03; Mo -5.46 0.00 0.00; Mo 5.46 0.00 0.00; Mo -2.68 2.45 4.24; Mo 2.78 2.45 4.24; Mo -1.80 0.13 5.35; Mo 0.96 -4.35 4.24; Mo 3.62 -0.99 -5.03; Mo -1.77 -4.35 4.24; Mo -0.93 4.97 3.85; Mo 3.66 0.13 5.35; Mo 1.80 4.98 3.85; Mo -0.89 -2.38 6.21; Mo -0.92 0.99 -6.67; Mo 0.90 6.31 -2.51; Mo 0.89 -5.36 -4.19; Mo -4.57 -0.99 -5.03; Mo 0.91 3.38 -5.93; Mo 1.84 -2.38 6.20; Mo 6.40 0.41 2.56; Mo -0.91 -3.43 -5.93; Mo 1.81 0.99 -6.67; Mo -4.53 0.13 5.35; Mo 5.44 1.45 -4.19; Mo -1.82 3.38 -5.93; Mo 1.82 -3.43 -5.93; Mo -0.90 2.05 6.94; Mo 1.83 2.05 6.94; Mo -3.62 -2.38 6.20; Mo -3.65 0.99 -6.67; Mo -0.01 -1.51 -7.52; Mo 0.93 4.43 6.20; Mo -0.02 5.81 -5.03; Mo 3.64 3.38 -5.93; Mo -1.80 4.43 6.20; Mo 0.03 -0.39 7.85; Mo -3.63 2.05 6.94; Mo 4.54 0.99 -6.67; Mo 2.72 -1.51 -7.52; Mo -2.74 -1.50 -7.52; Mo -2.70 -0.39 7.85; Mo 2.76 -0.39 7.85; Mo 6.39 0.13 5.35; Mo 0.01 -4.76 6.94; Mo 4.56 2.05 6.94; Mo -0.01 -5.82 -6.67; Mo 0.93 0.46 -9.03; Mo -0.04 2.97 -8.62; Mo 0.94 -2.84 8.68; Mo -1.80 0.46 -9.03; Mo -0.92 5.30 -7.52; Mo -1.79 -2.84 8.68; Mo 1.81 5.30 -7.52; Mo 0.87 -3.83 -8.62; Mo 2.69 2.97 -8.62; Mo -2.77 2.97 -8.62; Mo 0.03 3.97 8.68; Mo -5.43 -0.39 7.85; Mo 5.49 -0.39 7.85; Mo -1.86 -3.83 -8.62; Mo 0.93 1.55 9.50; Mo 3.66 0.46 -9.03; Mo -1.80 1.55 9.50; Mo 3.67 -2.84 8.68; Mo 2.76 3.97 8.68; Mo -4.52 0.46 -9.03; Mo 3.66 1.55 9.50; Mo -0.89 -0.89 10.36; Mo -0.03 -1.81 -10.31; Mo 1.84 -0.89 10.36; Mo -4.53 1.55 9.50; Mo 2.70 -1.81 -10.31; Mo -2.76 -1.81 -10.31; Mo -0.89 -5.26 9.50; Mo -3.62 -0.89 10.36; Mo 6.39 0.46 -9.03; Mo 4.57 -0.89 10.36; Mo -0.86 0.62 -11.35; Mo -0.94 5.00 -10.31; Mo 1.86 0.62 -11.35; Mo 1.79 5.00 -10.31; Mo 0.02 -3.32 11.23; Mo -0.89 3.48 11.23; Mo 1.84 3.48 11.23; Mo -3.59 0.61 -11.35; Mo 0.93 5.91 10.36; Mo -2.70 -3.32 11.23; Mo 2.75 -3.32 11.23; Mo 0.02 1.07 12.01; Mo 4.59 0.62 -11.35; Mo 0.91 3.03 -11.90; Mo -2.71 1.07 12.01; Mo 2.74 1.07 12.01; Mo -1.82 3.03 -11.90; Mo -0.91 -3.78 -11.90; Mo 1.82 -3.78 -11.90; Mo 3.64 3.03 -11.90; Mo 0.05 -6.19 -11.35; Mo 0.92 -1.40 12.87; Mo -1.81 -1.40 12.87; Mo -5.44 1.07 12.01; Mo 5.47 1.07 12.01; Mo 3.65 -1.40 12.87; Mo -4.54 -1.40 12.87; Mo 0.01 5.41 12.87"}, "run_times": ["relaxations with the learned potential PET-MAD, which propose the guest's sites, 3 runs (128 to 150 atoms): 78 to 237 s each on 16 vCPUs (AMD EPYC, Intel Xeon).", "r²SCAN relaxation, 14 runs (128 to 150 atoms): 177 to 1,697 s each on 8 vCPUs (AMD EPYC, Intel Xeon).", "r²SCAN single point, with a search for lower electronic states, in the DFT code, 11 runs (128 to 150 atoms): 340 to 3,229 s each on 16 vCPUs (AMD EPYC, Intel Xeon).", "r²SCAN single point, with a search for lower electronic states, in the DFT code, 3 runs (128 to 150 atoms): 34 to 58 s each on one H200.", "PBEsol stresses of the perfect crystal, for its lattice, in the DFT code (1 atoms): 5 s on 16 vCPUs (AMD EPYC).", "PBEsol single point, with a search for lower electronic states, in the DFT code, 2 runs (128 atoms): 21 to 34 s each on one H200.", "RPBE stresses of the perfect crystal, for its lattice, in the DFT code (1 atoms): 4 s on 16 vCPUs (AMD EPYC).", "RPBE single point, with a search for lower electronic states, in the DFT code (128 atoms): 20 s on one H200.", "RPBE single point, with a search for lower electronic states, in the DFT code (128 atoms): 17 s on one H100.", "PBEsol single point, with a search for lower electronic states, in the DFT code, 4 runs (150 atoms): 384 to 1,381 s each on 16 vCPUs (AMD EPYC, Intel Xeon).", "RPBE single point, with a search for lower electronic states, in the DFT code, 4 runs (150 atoms): 466 to 806 s each on 16 vCPUs (AMD EPYC, Intel Xeon).", "r²SCAN relaxation (150 atoms): 15 s on one H200.", "r²SCAN relaxation, 4 runs (150 atoms): 278 to 1,343 s each on 16 vCPUs (AMD EPYC, Intel Xeon)."]}